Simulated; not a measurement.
{"property": "how strain changes a point defect's energies", "host": "wurtzite GaN", "formula": "GaN", "defect": "Fe on a site of Ga paired with an interstitial N", "symbol": "Fe_Ga–N_i", "method": "Plane-wave PAW DFT, in a supercell of 300 sites with one k-point at Γ, Gaussian smearing of 0.01 eV and no symmetry, at 0 K and without vibrations, dispersion or spin–orbit coupling. Each charge starts from its own lowest site, structure and spin, which a search of many sites, rebonded shapes and random moves had found in r²SCAN and HSE06, without strain and with an older build. HSE06 relaxed the atoms to 0.005 eV/Å without strain, and to 0.01 at each strain of the series. DD-r²SCAN and r²SCAN each moved the atoms again, without strain. Each method has its own lattice and elastic constants, and its cutoff's middle is 510 eV in HSE06, 570 eV in DD-r²SCAN and 570 eV in r²SCAN. DD-r²SCAN is a dielectric-dependent global hybrid on r²SCAN, whose 18.4% of exact exchange is the inverse of r²SCAN's optical permittivity. G₀W₀ gives only the slope of the host's gap, on r²SCAN's orbitals and lattice and among 6×6×2 k-points, and warned that its gap or screening isn't converged. Each relaxed cell was searched for lower electronic states, with an open shell's net spin held. A strained one starts from the unstrained structure and magnetic order, so another form may come lower under strain. Dipoles come from the stress less the perfect supercell's, averaged over the defect's own symmetry. Charged formation energies have Kumagai and Oba's correction, with r²SCAN's static permittivity and its slope in the strain. Their dipoles take the band edge's own slope, in place of the program's estimated offset.", "known_error": "Against measurements, and as a share of their mean size, HSE06 missed the volumes of 12 dopants in Si, Ge, GaAs and diamond by 20% on average, the pressure shifts of 16 levels in Si, Ge, GaAs and InP by 19%, and the traceless dipoles of 6 defects in Si and diamond by 26%, with every clear sign right. Most of those levels' shifts are largely the band's own. No other host was checked, and so no oxide or nitride.", "definitions": "Strain and stress are positive in tension. The conventional cell's a lies along x and its b in the plane of x and y, and tensors are listed as xx, yy, zz, yz, xz and xy. The elastic dipole is minus the formation energy's slope in the strain, with the atoms' chemical potentials fixed. The relaxation volume is that energy's slope in the pressure, where 1 Å³ is 6.24 meV/GPa. It's the crystal's change of volume at a fixed number of sites. An atom's listed neighbours are only its nearest, and may leave out bonds that are over about a tenth longer. A charged defect's values depend on where its electrons go, and have the Fermi level tied to the valence band's top unless they name the conduction band. Where a strain splits either edge, dipoles and slopes take its mean, while the series takes the highest valence state and the lowest conduction one. Under biaxial strain the crystal is a film on the named plane with a free face, and under uniaxial stress a bar along the named direction with free sides, both by linear elasticity. Slopes are for the printed orientation under each equivalent plane or direction. The series takes at each sign the one that lowers the energy most, as if the defect could turn. Each charge is oriented and turned by itself, so the difference of two charges' printed slopes needn't be a level's. The values hold only for the printed form and its copies under the host's symmetry. Any form on an unlike site or along an unlike bond (basal instead of along c, or the reverse) wasn't strained, though it can lie close in energy and have slopes of the other sign.", "notes": ["By the search it can also take the charge +2, at which it wasn't strained."], "host_crystal": {"space_group": "P6_3mc", "a_b_c_Å": {"HSE06": [3.185, 3.185, 5.178], "DD-r²SCAN": [3.171, 3.171, 5.157], "r²SCAN": [3.184, 3.184, 5.184]}, "volume_per_atom_Å3": {"HSE06": 11.37, "DD-r²SCAN": 11.23, "r²SCAN": 11.38}, "bulk_modulus_GPa": {"HSE06": 199, "DD-r²SCAN": 209, "r²SCAN": 196}, "elastic_constants_in_HSE06_GPa": {"C11": 368, "C12": 134, "C13": 96, "C33": 402, "C44": 101, "C66": 117}, "band_gap_eV": {"HSE06": 3.22, "DD-r²SCAN": 3.81, "r²SCAN": 2.37}, "gap_under_pressure_meV_per_GPa": {"HSE06": 38.6, "DD-r²SCAN": 37.6, "r²SCAN": 35.7, "G₀W₀": 46.2}, "dipole_to_add_per_unit_charge_for_the_conduction_band_in_HSE06_eV": [5.9, 5.9, 11.2, 0.0, 0.0, 0.0]}, "states": [{"charge": 1, "net_spin_μB": 3, "structure_in_HSE06": {"point_group_within_0.04_Å": "m", "in_words": "One Fe has 4 N at 1.86 to 1.96 Å and 1 N at 2.21 Å, and lies 0.16 Å from a site of Ga, which in the perfect crystal has 4 neighbours at a mean 1.95 Å. One N has 1 N at 1.24 Å and 2 Ga at 2.01 Å, and lies 0.57 Å from a site of N, which in the perfect crystal has 4 neighbours at a mean 1.95 Å. One N has 1 N at 1.24 Å, 1 Fe at 1.86 Å and 1 Ga at 1.94 Å, and lies 0.70 Å from a site of N, which in the perfect crystal has 4 neighbours at a mean 1.95 Å. The host's other largest moves are Ga by 0.40 Å, Ga by 0.30 Å and Ga by 0.30 Å. The largest moments, in μB, are 3.68 on Fe, -0.55 on N, -0.45 on N and 0.15 on N.", "nearest_atoms_Å": ["Fe 0.00 0.00 -1.29", "N -0.51 0.30 0.83", "N 0.51 -0.30 0.47", "Ga 1.92 -1.11 1.53", "N 1.63 -0.94 -1.83", "N -0.02 1.88 -1.79", "N -1.64 -0.93 -1.79", "Ga -0.09 2.13 1.54", "Ga -1.89 -0.99 1.54"]}, "Bader_charges_and_volumes_in_HSE06": "Fe +1.56 e and 9.0 Å³; N -0.71 e and 10.5 Å³; N -0.58 e and 10.1 Å³; the perfect host's Ga +1.69 e and 9.1 Å³; the perfect host's N -1.69 e and 13.7 Å³", "elastic_dipole_eV": {"HSE06": [19.8, 15.5, 9.4, 0.4, -0.6, -3.7], "DD-r²SCAN": [20.9, 16.6, 10.5, 0.7, -1.2, -3.7], "r²SCAN": [18.6, 14.2, 8.7, 0.4, -0.7, -3.8]}, "relaxation_volume_Å3": {"HSE06": 12.0, "DD-r²SCAN": 12.3, "r²SCAN": 11.3}, "relaxation_volume_with_the_Fermi_level_at_the_conduction_band_Å3": {"HSE06": 18.2, "DD-r²SCAN": 18.3, "r²SCAN": 17.0}, "slopes_of_the_formation_energy": {"meV_per_%_of_biaxial_strain": {"(0 0 1)": {"HSE06": -308, "DD-r²SCAN": -324, "r²SCAN": -287}}, "meV_per_%_of_strain_under_uniaxial_stress": {"[1 0 0], [0 1 0]": {"HSE06": -133, "DD-r²SCAN": -137, "r²SCAN": -126}, "[1 1 0]": {"HSE06": -48, "DD-r²SCAN": -53, "r²SCAN": -39}}}}, {"charge": 0, "net_spin_μB": 4, "structure_in_HSE06": {"point_group_within_0.04_Å": "m", "in_words": "One Fe has 1 N at 1.76 Å and 4 N at 1.99 to 2.06 Å, and lies on a site of Ga, which in the perfect crystal has 4 neighbours at a mean 1.95 Å. One N has 1 N at 1.31 Å, 2 Ga at 1.93 Å and 1 Fe at 2.06 Å, and lies 0.52 Å from a site of N, which in the perfect crystal has 4 neighbours at a mean 1.95 Å. One N has 1 N at 1.31 Å, 1 Fe at 1.76 Å and 1 Ga at 1.86 Å, and lies 0.81 Å from a site of N, which in the perfect crystal has 4 neighbours at a mean 1.95 Å. The host's other largest moves are Ga by 0.44 Å. The largest moments, in μB, are 3.45 on Fe, 0.13 on N, 0.11 on N and 0.11 on N.", "nearest_atoms_Å": ["Fe 0.96 -0.55 0.47", "N -0.82 0.47 0.30", "N -0.14 0.08 -0.76", "Ga -0.55 0.32 -2.56", "Ga -0.65 2.37 0.60", "Ga -2.38 -0.62 0.60", "N 0.99 -2.44 -0.19", "N 2.60 0.36 -0.19", "N 0.96 -0.56 2.46"]}, "Bader_charges_and_volumes_in_HSE06": "Fe +1.49 e and 9.1 Å³; N -0.93 e and 10.6 Å³; N -0.78 e and 10.3 Å³", "elastic_dipole_eV": {"HSE06": [10.9, 8.6, 20.2, 1.4, -2.5, -2.0], "DD-r²SCAN": [11.6, 9.1, 21.2, 1.5, -2.5, -2.2], "r²SCAN": [10.4, 8.0, 19.7, 1.3, -2.2, -2.1]}, "relaxation_volume_Å3": {"HSE06": 10.7, "DD-r²SCAN": 10.7, "r²SCAN": 10.4}, "slopes_of_the_formation_energy": {"meV_per_%_of_biaxial_strain": {"(0 0 1)": {"HSE06": -98, "DD-r²SCAN": -104, "r²SCAN": -92}}, "meV_per_%_of_strain_under_uniaxial_stress": {"[1 0 0], [0 1 0]": {"HSE06": -49, "DD-r²SCAN": -52, "r²SCAN": -47}, "[1 1 0]": {"HSE06": -2, "DD-r²SCAN": -1, "r²SCAN": 1}}}}, {"charge": -1, "net_spin_μB": 3, "structure_in_HSE06": {"point_group_within_0.04_Å": "m", "in_words": "One Fe has 5 N at 1.90 to 2.10 Å, and lies on a site of Ga, which in the perfect crystal has 4 neighbours at a mean 1.95 Å. One N has 1 N at 1.38 Å, 1 Ga at 1.86 Å, 1 Fe at 1.90 Å and 1 Ga at 2.03 Å, and lies 0.75 Å from a site of N, which in the perfect crystal has 4 neighbours at a mean 1.95 Å. A second has the same distances. The largest moments, in μB, are 2.95 on Fe, -0.10 on N and -0.10 on N.", "nearest_atoms_Å": ["Fe 0.00 -1.08 0.47", "N -0.69 0.54 -0.23", "N 0.69 0.54 -0.23", "Ga 1.80 1.74 0.66", "Ga -1.80 1.74 0.66", "N 1.68 -2.06 -0.05", "N -1.68 -2.06 -0.05", "Ga 0.00 0.72 -2.13", "N 0.00 -1.07 2.58"]}, "Bader_charges_and_volumes_in_HSE06": "Fe +1.30 e and 9.6 Å³; N -1.00 e and 10.5 Å³; N -1.00 e and 10.5 Å³", "elastic_dipole_eV": {"HSE06": [15.6, 10.3, 12.6, 0.4, 0.0, 0.0], "DD-r²SCAN": [16.5, 11.0, 13.1, 0.4, 0.0, 0.0], "r²SCAN": [15.0, 9.5, 12.1, 0.2, 0.0, 0.0]}, "relaxation_volume_Å3": {"HSE06": 10.3, "DD-r²SCAN": 10.4, "r²SCAN": 10.0}, "relaxation_volume_with_the_Fermi_level_at_the_conduction_band_Å3": {"HSE06": 4.1, "DD-r²SCAN": 4.3, "r²SCAN": 4.2}, "slopes_of_the_formation_energy": {"meV_per_%_of_biaxial_strain": {"(0 0 1)": {"HSE06": -198, "DD-r²SCAN": -211, "r²SCAN": -188}}, "meV_per_%_of_strain_under_uniaxial_stress": {"[1 0 0]": {"HSE06": -102, "DD-r²SCAN": -108, "r²SCAN": -100}, "[1 1 0], [0 1 0]": {"HSE06": -50, "DD-r²SCAN": -53, "r²SCAN": -46}}}}], "levels": [{"transition": "(+1/0)", "above_the_valence_band_eV": {"HSE06": 1.59, "DD-r²SCAN": 1.87, "r²SCAN": 1.02}, "growth_of_its_distance_from_the_valence_band_meV_per_GPa": {"HSE06": -8, "DD-r²SCAN": -10, "r²SCAN": -6}, "growth_of_its_distance_from_the_conduction_band_meV_per_GPa": {"HSE06": 47, "DD-r²SCAN": 47, "r²SCAN": 41}}, {"transition": "(0/-1)", "above_the_valence_band_eV": {"HSE06": 2.57, "DD-r²SCAN": 2.87, "r²SCAN": 2.3}, "growth_of_its_distance_from_the_valence_band_meV_per_GPa": {"HSE06": -2, "DD-r²SCAN": -2, "r²SCAN": -3}, "growth_of_its_distance_from_the_conduction_band_meV_per_GPa": {"HSE06": 41, "DD-r²SCAN": 40, "r²SCAN": 38}}], "agreement_of_the_methods": "Each of the defect's volumes and slopes has 3 methods. Of the 16 that aren't close to zero, they agree on every sign, and their range is a median 9% of the largest size. They agree on the order of the charges' volumes.", "series_in_HSE06": {"hydrostatic_pressure": {"volume_change_%": [-1.5, 0.0, 1.5], "pressure_GPa": [3.09, 0.0, -2.88], "band_gap_eV": [3.341, 3.225, 3.11], "charge_+1": {"change_in_formation_energy_meV": [225, 0, -221], "the_same_at_the_conduction_band_meV": [341, 0, -336], "mean_distance_from_Fe_to_its_4_nearest_N_Å": [1.918, 1.927, 1.936], "mean_distance_from_N_to_its_1_nearest_N_Å": [1.241, 1.24, 1.239]}, "charge_0": {"change_in_formation_energy_meV": [201, 0, -196], "mean_distance_from_Fe_to_its_1_nearest_N_Å": [1.757, 1.764, 1.77], "mean_distance_from_N_to_its_1_nearest_N_Å": [1.311, 1.311, 1.31]}, "charge_-1": {"change_in_formation_energy_meV": [194, 0, -191], "mean_distance_from_Fe_to_its_5_nearest_N_Å": [1.976, 1.988, 2.0], "mean_distance_from_N_to_its_1_nearest_N_Å": [1.382, 1.382, 1.381]}, "(+1/0)_above_the_valence_band_eV": [1.564, 1.588, 1.613], "(0/-1)_above_the_valence_band_eV": [2.561, 2.568, 2.574]}, "biaxial_strain_on_(0 0 1)": {"strain_%": [-2.0, -1.0, 0.0, 1.0, 2.0], "stress_GPa": [-9.77, -4.71, 0.0, 4.37, 8.4], "volume_change_per_unit_strain": 1.52, "band_gap_eV": [3.321, 3.282, 3.225, 3.094, 2.944], "rise_of_the_valence_top_beyond_its_mean_slope_meV": [15, 4, 0, 62, 137], "charge_+1": {"change_in_formation_energy_meV": [621, 310, 0, -247, -482], "the_same_at_the_conduction_band_meV": [717, 367, 0, -378, -763], "mean_distance_from_Fe_to_its_4_nearest_N_Å": [1.901, 1.914, 1.927, 1.941, 1.954], "mean_distance_from_N_to_its_1_nearest_N_Å": [1.242, 1.241, 1.24, 1.239, 1.239]}, "charge_0": {"change_in_formation_energy_meV": [188, 96, 0, -100, -207], "mean_distance_from_Fe_to_its_1_nearest_N_Å": [1.761, 1.761, 1.764, 1.767, 1.775], "mean_distance_from_N_to_its_1_nearest_N_Å": [1.313, 1.312, 1.311, 1.309, 1.306]}, "charge_-1": {"change_in_formation_energy_meV": [390, 196, 0, -258, -523], "mean_distance_from_Fe_to_its_5_nearest_N_Å": [1.968, 1.978, 1.988, 1.999, 2.011], "mean_distance_from_N_to_its_1_nearest_N_Å": [1.377, 1.38, 1.382, 1.383, 1.385]}, "(+1/0)_above_the_valence_band_eV": [1.155, 1.374, 1.588, 1.735, 1.863], "(0/-1)_above_the_valence_band_eV": [2.77, 2.669, 2.568, 2.41, 2.252]}, "uniaxial_stress_along_[1 0 0]_unless_another_is_named": {"strain_%": [-1.0, 0.0, 1.0], "stress_GPa": [-3.15, 0.0, 3.02], "volume_change_per_unit_strain": 0.52, "band_gap_eV": [3.206, 3.225, 3.166], "rise_of_the_valence_top_beyond_its_mean_slope_meV": [39, 0, 36], "charge_+1": {"direction": ["[1 1 0]", null, "[1 0 0]"], "change_in_formation_energy_meV": [83, 0, -98], "the_same_at_the_conduction_band_meV": [64, 0, -157], "mean_distance_from_Fe_to_its_4_nearest_N_Å": [1.924, 1.927, 1.932], "mean_distance_from_N_to_its_1_nearest_N_Å": [1.241, 1.24, 1.24]}, "charge_0": {"direction": ["[1 1 0]", null, "[1 0 0]"], "change_in_formation_energy_meV": [0, 0, -50], "mean_distance_from_Fe_to_its_1_nearest_N_Å": [1.764, 1.764, 1.765], "mean_distance_from_N_to_its_1_nearest_N_Å": [1.311, 1.311, 1.31]}, "charge_-1": {"direction": ["[1 1 0]", null, "[1 0 0]"], "change_in_formation_energy_meV": [11, 0, -137], "mean_distance_from_Fe_to_its_5_nearest_N_Å": [1.985, 1.988, 1.993], "mean_distance_from_N_to_its_1_nearest_N_Å": [1.381, 1.382, 1.382]}, "(+1/0)_above_the_valence_band_eV": [1.505, 1.588, 1.637], "(0/-1)_above_the_valence_band_eV": [2.579, 2.568, 2.481]}}, "run_times": ["HSE06 relaxation and search for lower states of the perfect supercell, in the DFT code (300 atoms): 44 s on one H100.", "HSE06 relaxation and search for lower states, in the DFT code, 3 runs (301 atoms): 55 to 78 s each on one H100.", "HSE06 relaxations and searches for lower states under strain of the perfect supercell, in the DFT code, 4 runs (300 atoms): 83 to 145 s each on one H200.", "HSE06 relaxations and searches for lower states under strain, in the DFT code, 3 runs (301 atoms): 337 to 457 s each on one H100.", "DD-r²SCAN relaxation and search for lower states of the perfect supercell, in the DFT code (300 atoms): 58 s on one H200.", "DD-r²SCAN relaxation and search for lower states, in the DFT code, 3 runs (301 atoms): 81 to 109 s each on one H100.", "r²SCAN relaxation and search for lower states of the perfect supercell, in the DFT code (300 atoms): 103 s on 32 vCPUs (AMD EPYC).", "r²SCAN relaxation and search for lower states, in the DFT code, 3 runs (301 atoms): 254 to 312 s each on 32 vCPUs (AMD EPYC 9755, Intel Xeon 6975P-C)."]}